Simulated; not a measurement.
{"property": "binding of a point defect to a dislocation", "host": "Mo", "host_structure": "bcc", "dislocation": "⟨100⟩ edge dislocation", "burgers_vector": "⟨100⟩, 3.13 Å long", "line": "⟨011⟩", "glide_plane": "{011}", "defect": "Hf in place of Mo", "series": ["Substitutes for Mo, and its vacancy, at the ⟨100⟩ edge dislocation in Mo, by defect", "Hf in place of Mo at the dislocations of Mo, by dislocation", "Substitutional Hf at the ⟨100⟩ edge dislocation in bcc elements, by host"], "definition": "The defect's energy in the perfect crystal less that at its best place found at the core, each over the same cell without it, so that a positive value means attraction. The defect is defined by the atoms added and removed, and may take any shape.", "cell": "A periodic cell of 588 atoms, 8.9 Å long along the line, has two straight dislocations of opposite sign. Each lies 20 Å from the nearest other, and the cell was strained to cancel its mean normal stresses across the line, which leaves shear stresses of up to 0.5 GPa. One dislocation takes the defect.", "method": "Plane-wave PAW DFT in our DFT code, at 0 K, with no vibrations or spin–orbit coupling. Every run has a cutoff of 330 eV (the middle of its fade, and below the program's default for many elements) and Gaussian smearing of 0.25 eV. PBEsol relaxed the structures, at its own lattice. The values in r²SCAN and RPBE are single points on those, scaled to each one's own volume. Each supercell's energy follows our DFT code's search for lower electronic states, magnetic ones included. The reference is a perfect supercell of 252 atoms with the same length along the line. Forces are under 0.02 eV/Å, with the atoms over 11 Å across the line from the defect held, on a 1×1×2 k-mesh that is shifted by a quarter step. Half-shifted meshes of 2×2×7 and 3×3×7 in the two cells, run from the same moments with no new search, change PBEsol's binding by +0.07 eV, which is added to each method's value. They also decide between places within 0.08 eV.", "search": "At the core the learned potential PET-MAD made 47 relaxations, from unlike sites and from random leaps. DFT relaxed 4 structures: the lowest of those and some sites picked for their strain or bonding. The perfect crystal was searched likewise, with 1 in DFT.", "known_errors": "This kind of calculation narrowly missed its check against measurements. r²SCAN gave 9 of 13 bindings within a factor of 1.5 (median error 18%), while H in Al, N in Fe, O in Ta and Ag in Al were 36 to 70% too weak. Differences between like cases had 13 of 16 signs right, but a median error of 53%, where 50% was allowed. That covers only the hosts Al, Fe, Ni, Cu, Ag, Ta and W. In a test with embedded-atom potentials, this cell bound a vacancy 3% more strongly in W and 0% more strongly in Fe than a cell over twice as wide. In 5 DFT repeats, a line at least half as long again changed the binding by 0.015 eV (3%) on average. In 11 random cases, a search twice as wide and from another seed changed none by over 0.03 eV (3%). On nine bindings in Al, Cu, Mo and W, eight of them in smaller cells, r²SCAN in VASP differed by 0.012 eV (2%) on average, and by at most 0.035 eV (9%). On 27 in Al, Nb and Ta it differed by 0.029 eV (4%) on average, and most for Fe, whose moments differed too: by 0.12 eV (14%) in Ta, and by 0.23 eV in Nb, where our DFT code found no binding. In 58 tests of r²SCAN, PBEsol and RPBE on small cells, these settings gave forces within 0.5% of those at 600 eV with the default cores.", "binding_energy_eV": {"PBEsol": 0.92, "r²SCAN": 0.93, "RPBE": 0.9}, "agreement": "All find attraction. They span 0.03 eV, or 3% of their mean size.", "by_place": {"about": "PBEsol's binding at each unlike place that it relaxed, on the relaxations' mesh, plus the finer meshes' change of the best place's binding. So the other rows can be 0.1 eV off.", "columns": ["x from the core's middle (Å)", "y", "the clean site's volume (% over the crystal's)", "nearest atoms", "binding (eV)"], "rows": [[0.8, 1.0, 23.7, "9 Mo at 2.60–3.23 Å", 0.92], [3.9, -14.6, -0.3, "14 Mo at 2.74–3.16 Å", -0.02, "between the dislocations"], [0.7, -1.1, -6.2, "11 Mo at 2.66–3.27 Å", -0.63]]}, "structures_in_PBEsol": {"about": "Of the main states. Atoms are given in Å from the guest, with z along the line, and at the core y normal to {011}. The crystal's nearest neighbours are 2.71 Å apart. A Löwdin charge depends on its basis, and suits only a comparison of the two places.", "clean_core": {"atoms_unlike_the_crystal's_by_common_neighbour_analysis_in_4.43_ang_of_line": {"other": 12}}, "at_the_core": {"ang_from_the_core's_middle": 1.3, "side": "away from the extra half-plane (stretched)", "clean_site's_Voronoi_volume_percent_over_the_crystal's": 23.7, "nearest_atoms": "9 Mo at 2.60–3.23 Å", "ang_off_its_site": 0.68, "host_atoms_that_moved_over_0.3_bonds": 0, "Lowdin_charge_e": 0.05, "moment_added_to_the_cell_muB": 0.0, "atoms": ["Hf 0.00 0.00 0.00", "Mo 0.06 -2.60 0.00", "Mo -1.75 2.25 0.00", "Mo 1.89 2.22 0.00", "Mo 0.16 2.13 -2.21", "Mo 0.15 2.13 2.22", "Mo -2.21 0.21 2.28", "Mo -2.21 0.21 -2.28", "Mo 2.33 0.12 -2.22", "Mo 2.33 0.12 2.23", "Mo -1.34 -2.20 -2.19", "Mo -1.34 -2.20 2.20", "Mo -2.72 -2.05 0.00", "Mo 1.40 -2.23 -2.22", "Mo 1.40 -2.23 2.22", "Mo 2.82 -2.10 0.00", "Mo -3.78 0.26 0.00", "Mo 3.92 0.21 0.00"]}, "in_the_perfect_crystal": {"nearest_atoms": "14 Mo at 2.76–3.14 Å", "ang_off_its_site": 0.0, "host_atoms_that_moved_over_0.3_bonds": 0, "Lowdin_charge_e": -0.17, "moment_added_to_the_cell_muB": 0.0, "atoms": ["Hf 0.00 0.00 0.00", "Mo -1.59 0.00 -2.25", "Mo 1.59 0.00 2.25", "Mo 1.59 0.00 -2.25", "Mo -1.59 0.00 2.25", "Mo 1.59 2.25 0.00", "Mo -1.59 -2.25 0.00", "Mo 1.59 -2.25 0.00", "Mo -1.59 2.25 0.00", "Mo 0.00 -2.22 -2.22", "Mo 0.00 2.22 2.22", "Mo 0.00 2.22 -2.22", "Mo 0.00 -2.22 2.22", "Mo 3.14 0.00 0.00", "Mo -3.14 0.00 0.00"]}}, "run_times": ["PBEsol relaxation of the host alone in the dipole's cell, with a search for lower electronic states, in our DFT code (588 atoms): 166 s on one H200.", "a search of a defect's sites and shapes, with the learned potential PET-MAD, 2 runs (252 to 588 atoms): 62 to 129 s each on 16 vCPUs (AMD EPYC, Intel Xeon).", "PBEsol relaxation of the defect in the dipole's cell, with a search for lower electronic states, in our DFT code, 3 runs (588 atoms): 156 to 178 s each on one H200.", "PBEsol relaxation of the defect in the dipole's cell, with a search for lower electronic states, in our DFT code (588 atoms): 187 s on one H100.", "PBEsol single point of the host alone in the dipole's cell, on a finer mesh, in our DFT code (588 atoms): 70 s on one H200.", "PBEsol single point of the defect in the dipole's cell, on a finer mesh, in our DFT code (588 atoms): 76 s on one H200.", "r²SCAN single point of the defect in the dipole's cell, with a search for lower electronic states, in our DFT code (588 atoms): 261 s on one H200.", "r²SCAN single point of the host alone in the dipole's cell, with a search for lower electronic states, in our DFT code (588 atoms): 254 s on one H200.", "RPBE single point of the defect in the dipole's cell, with a search for lower electronic states, in our DFT code (588 atoms): 145 s on one H200.", "RPBE single point of the host alone in the dipole's cell, with a search for lower electronic states, in our DFT code (588 atoms): 136 s on one H200.", "PBEsol relaxation of the host alone in the perfect supercell, with a search for lower electronic states, in our DFT code (252 atoms): 1,207 s on 16 vCPUs (AMD EPYC).", "PBEsol relaxation of the defect in the perfect supercell, with a search for lower electronic states, in our DFT code (252 atoms): 1,264 s on 16 vCPUs (AMD EPYC).", "PBEsol single point of the host alone in the perfect supercell, on a finer mesh, in our DFT code (252 atoms): 23 s on one H200.", "PBEsol single point of the defect in the perfect supercell, on a finer mesh, in our DFT code (252 atoms): 31 s on one H200.", "r²SCAN single point of the defect in the perfect supercell, with a search for lower electronic states, in our DFT code (252 atoms): 2,085 s on 16 vCPUs (AMD EPYC).", "r²SCAN single point of the host alone in the perfect supercell, with a search for lower electronic states, in our DFT code (252 atoms): 2,073 s on 16 vCPUs (AMD EPYC).", "RPBE single point of the defect in the perfect supercell, with a search for lower electronic states, in our DFT code (252 atoms): 1,396 s on 16 vCPUs (AMD EPYC).", "RPBE single point of the host alone in the perfect supercell, with a search for lower electronic states, in our DFT code (252 atoms): 1,298 s on 16 vCPUs (AMD EPYC)."]}